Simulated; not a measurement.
{"material": "amorphous Si₈₂Sr₁₂Mg₆ oxide", "family": "silicate, aluminate and oxynitride glasses", "design": {"Al": 0, "Mg": 6, "Sr": 12, "La": 0, "Y": 0, "Sc": 0, "Ta": 0, "Ti": 0, "nitrogen": 0}, "nominal_atomic_percent": {"Si": 29.08, "Sr": 4.25, "Mg": 2.13, "O": 64.54}, "method": "One small cell of this glass, which a learned potential quenched from the melt. r²SCAN in the DFT code relaxed the atoms without spin, in a cell whose volume the potential had set, and HSE06 was run on the result. A gap lies between a cell's highest filled and lowest empty levels at Γ, so tail and defect states count. The formation energy is from the elements' crystals and O₂ and N₂ molecules, with no correction. The quench is many orders of magnitude faster than any real melt's, and the glass has no hydrogen or pores, so a deposited film may be denser or lighter. This composition may crystallise or unmix when it is really melted.", "check_against_measurements": "None of these values has been checked against measurements.", "atoms_in_the_cell": {"Mg": 1, "O": 51, "Si": 23, "Sr": 4}, "shows_crystalline_order": false, "formation_energy_ev_per_atom": -2.982, "r2scan_gap_ev": 4.642, "hse06_gap_ev": 5.697, "relaxation": {"converged": true, "steps": 18, "energy_change_ev": -0.12, "largest_force_left_ev_per_angstrom": 0.066}, "structure_from_the_learned_potential": {"cubic_cell_side_angstrom": 10.623, "positions_angstrom": {"Mg": [[0.645, 3.394, 1.377]], "O": [[2.135, 0.84, 9.453], [4.281, 9.267, 2.684], [5.217, 1.161, 2.98], [7.624, 4.386, 6.013], [8.753, 6.731, 2.634], [8.831, 6.345, 10.497], [4.366, 10.609, 8.383], [9.076, 8.73, 7.918], [1.252, 0.116, 5.021], [0.1, 4.55, 10.019], [4.08, 2.63, 8.806], [2.774, 4.632, 9.892], [3.442, 7.689, 0.82], [2.897, 9.456, 6.58], [3.857, 0.622, 4.958], [6.117, 4.486, 3.905], [8.735, 6.817, 5.985], [5.303, 6.363, 5.485], [1.289, 5.728, 5.128], [8.062, 0.805, 2.047], [3.55, 4.921, 4.01], [1.454, 9.492, 0.409], [5.046, 6.753, 2.879], [2.815, 8.573, 9.038], [3.368, 0.578, 1.161], [2.536, 1.413, 7.02], [5.878, 10.475, 0.871], [4.462, 5.121, 7.88], [1.31, 5.417, 7.841], [2.502, 7.189, 3.213], [1.206, 4.822, 2.673], [9.659, 9.182, 5.3], [9.921, 0.885, 6.655], [6.6, 6.357, 7.607], [7.055, 7.846, 1.013], [9.681, 3.012, 2.344], [8.019, 2.713, 4.115], [0.574, 7.635, 6.731], [7.954, 0.297, 10.025], [8.117, 3.852, 9.909], [6.445, 10.306, 4.802], [7.142, 5.045, 1.373], [9.055, 5.337, 8.039], [0.876, 1.525, 0.922], [5.413, 4.405, 10.187], [6.579, 2.393, 0.676], [9.648, 0.686, 3.906], [4.995, 8.092, 7.734], [5.814, 2.287, 5.383], [1.292, 6.866, 10.167], [3.183, 6.835, 6.685]], "Si": [[2.128, 5.643, 3.687], [3.826, 7.731, 2.404], [1.646, 6.428, 6.594], [3.328, 1.271, 8.43], [7.911, 6.527, 1.281], [8.891, 1.827, 3.042], [4.193, 4.215, 9.164], [9.171, 5.032, 9.618], [4.668, 0.056, 1.947], [1.42, 5.409, 9.448], [7.906, 5.728, 6.937], [4.857, 6.518, 7.065], [3.768, 9.141, 7.888], [10.256, 0.131, 5.316], [5.005, 5.642, 4.082], [9.65, 8.111, 6.566], [1.944, 0.477, 0.435], [7.165, 0.875, 0.657], [2.232, 8.158, 10.463], [5.412, 0.862, 4.602], [6.791, 3.928, 0.253], [6.827, 3.439, 4.915], [2.606, 0.26, 5.856]], "Sr": [[7.774, 9.016, 3.323], [9.583, 4.994, 3.93], [7.055, 8.573, 9.344], [10.036, 0.24, 8.854]]}}, "structure_relaxed_by_dft": {"cubic_cell_side_angstrom": 10.623, "positions_angstrom": {"Mg": [[0.67, 3.312, 1.429]], "O": [[2.165, 0.824, 9.405], [4.225, 9.266, 2.728], [5.036, 1.194, 3.068], [7.589, 4.415, 6.013], [8.753, 6.697, 2.629], [8.843, 6.317, 10.501], [4.383, 0.007, 8.323], [9.082, 8.783, 7.91], [1.322, 0.156, 4.945], [0.107, 4.538, 9.967], [4.093, 2.647, 8.786], [2.776, 4.616, 9.907], [3.409, 7.644, 0.89], [2.649, 9.491, 6.77], [4.022, 0.329, 5.175], [6.116, 4.464, 3.882], [8.703, 6.856, 5.996], [5.352, 6.328, 5.481], [1.258, 5.692, 5.123], [8.031, 0.838, 2.068], [3.548, 4.901, 4.046], [1.452, 9.469, 0.351], [5.028, 6.751, 2.905], [3.004, 8.494, 9.13], [3.317, 0.57, 1.163], [2.575, 1.477, 6.965], [5.839, 10.502, 0.978], [4.397, 5.184, 7.874], [1.374, 5.402, 7.822], [2.488, 7.157, 3.266], [1.222, 4.776, 2.678], [9.734, 9.194, 5.296], [10.016, 0.906, 6.617], [6.578, 6.364, 7.639], [7.097, 7.868, 0.982], [9.669, 3.012, 2.352], [8.03, 2.715, 4.152], [0.546, 7.584, 6.754], [7.873, 0.32, 10.055], [8.131, 3.825, 9.915], [6.613, 10.407, 4.686], [7.118, 5.069, 1.335], [9.024, 5.351, 8.031], [0.817, 1.473, 0.828], [5.446, 4.433, 10.119], [6.534, 2.417, 0.702], [9.688, 0.699, 3.887], [5.0, 8.156, 7.598], [5.794, 2.292, 5.405], [1.305, 6.853, 10.137], [3.179, 6.86, 6.578]], "Si": [[2.123, 5.604, 3.703], [3.795, 7.726, 2.463], [1.648, 6.42, 6.568], [3.342, 1.29, 8.379], [7.917, 6.532, 1.27], [8.878, 1.83, 3.061], [4.191, 4.229, 9.14], [9.168, 5.024, 9.603], [4.591, 0.068, 2.008], [1.432, 5.395, 9.427], [7.879, 5.756, 6.931], [4.855, 6.549, 7.033], [3.757, 9.161, 7.888], [10.327, 0.146, 5.284], [5.002, 5.615, 4.081], [9.65, 8.137, 6.568], [1.925, 0.451, 0.371], [7.11, 0.892, 0.701], [2.258, 8.124, 10.485], [5.459, 0.843, 4.633], [6.789, 3.932, 0.239], [6.816, 3.435, 4.924], [2.612, 0.24, 5.892]], "Sr": [[7.902, 9.044, 3.276], [9.588, 4.971, 3.936], [7.042, 8.619, 9.31], [9.958, 0.354, 8.841]]}}, "run_times": ["a learned potential's quench at 7 K/ps in LAMMPS, 4 melts to a run, 4 runs (400 to 401 atoms): 2,889 to 4,372 s each on 4 vCPUs (AMD EPYC, Intel Xeon).", "a learned potential's quench of 6 small cells in LAMMPS (79 atoms): 186 s on 4 vCPUs (Intel Xeon).", "r²SCAN relaxation, 6 runs (79 atoms): 33 to 60 s each on 16 vCPUs (AMD EPYC).", "r²SCAN single point, 6 runs (79 atoms): 9 to 12 s each on 16 vCPUs (AMD EPYC, Intel Xeon).", "HSE06 single point, 6 runs (79 atoms): 16 to 25 s each on 16 vCPUs (AMD EPYC)."]}